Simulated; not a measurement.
{"material": "Pnma SrGd₂O₄(001) on I4/mmm Ba₂HfS₄(001)", "family": "junctions of semiconductors and insulators", "design": {"substrate": "Ba2HfS4", "film": "SrGd2O4", "fit": 1}, "method": "One abrupt interface between two stoichiometric slabs in vacuum, at 0 K, with the film strained to the substrate. Indices are on the axes of each space group's standard setting. Each crystal was relaxed beforehand in r²SCAN+rVV10 in VASP. The learned potential PET-MAD ranked its faces and endings, and with D3 chose the arrangement, and but for magnetic metals and some other magnets set the film's thinning and inner displacements and each slab's far face, which DFT holds as they are. r²SCAN+rVV10 in our DFT code (PAW, 480 eV, dipole correction) relaxed up to 6 Å on each side of the interface, and the same atoms of each slab alone, for up to three pairs of endings. The values are those of the pair with the highest work of separation less the cost of its two cuts, which is the potential's less what the bare slabs gain in DFT. Band edges are those of the unstrained bulk crystals in HSE06, plus any spin–orbit shift from r²SCAN in VASP, lined up by the atoms' potentials in each slab's middle, and followed to the interface along any field there.", "check_against_measurements": {"summary": "The valence offsets were compared with published measurements on 103 pairs, whatever face was measured, and the conduction offsets on 40, many of them derived from measured gaps. They were 0.91 and 0.93 eV off (root mean square). Half of the valence offsets were within 0.38 eV, but 19 missed by over 1 eV, and the worst by 3.9 eV. Sorted afterwards, those with a face that is said to be made neutral by a partly filled plane, or with a warning of a field, did no better than predicting no change, and those with a gap of over 6 eV were about 1.2 eV off. The work and the dipole are unchecked. About a fifth of the library was added after this comparison: most of its magnets, ordered alloys and semimetals, every crystal of over 24 atoms, and those with Pr, Nd or a noble gas.", "properties": {"valence offset": {"bar": "missed, with a mean error in a change of 0.92 eV, against a bar of 0.35 and 1.76 for predicting no change", "least_change_taken_as_resolved": "0.95 eV"}, "conduction offset": {"bar": "missed, with a mean error in a change of 0.70 eV, against a bar of 0.35 and 1.42 for predicting no change", "least_change_taken_as_resolved": "0.95 eV"}}}, "known_limit": "Where our DFT code holds a lanthanide's 4f shell in the core, it uses pslibrary's PAW files with an added f projector. That projector was set by agreement with VASP, so a repeat in VASP isn't wholly independent. Our DFT code often warns that a k-mesh, which is shifted off Γ, lacks the crystal's symmetry. For 107 bulk crystals with that warning, the HSE06 gaps were within 0.1 eV of VASP's. Its effect on the slabs is untested.", "warnings": ["The 4f electrons of Gd are held in the core, as for a trivalent atom, by pslibrary's PAW files with an added f projector that was set by agreement with VASP.", "Only those faces of SrGd₂O₄ that have small cells were tried, so it may have one of lower energy.", "Nothing tests how far the two crystals would react in time, or whether this interface could be grown. Other faces, endings or oxygen contents can give very different values."], "caution": "Some of these results are doubtful; see the notes after them.", "substrate": {"formula": "Ba2HfS4", "space_group": "I4/mmm", "lattice_lengths_A": [4.922, 4.922, 15.737], "face": "(001)", "cells_in_the_ending": 1, "outer_planes_before_relaxing": "S, Ba at 0.3 Å, HfS₂ at 2.6 Å", "on_the_relaxed_bare_face": "each element's outermost atom lies at a depth of 0.0 Å for S, 0.4 Å for Ba and 2.5 Å for Hf", "hse06_gap_eV": 1.62, "r2scan_rvv10_gap_without_spin_orbit_coupling_eV": 1.15, "spin_orbit_coupling_included": true, "bare_ionisation_energy_eV": 4.9, "bare_electron_affinity_eV": 3.28}, "film": {"formula": "SrGd2O4", "space_group": "Pnma", "lattice_lengths_A": [10.054, 3.45, 11.98], "face": "(001)", "cells_in_the_ending": 1, "outer_planes_before_relaxing": "O, O at 0.4 Å, Sr at 0.8 Å, Gd₂ at 1.3 Å", "on_the_relaxed_bare_face": "each element's outermost atom lies at a depth of 0.0 Å for O, 0.7 Å for Sr and 0.9 Å for Gd", "note": "The lattice lengths are the unstrained crystal's, and the bare levels the strained film's.", "hse06_gap_eV": 5.09, "r2scan_rvv10_gap_without_spin_orbit_coupling_eV": 4.07, "spin_orbit_coupling_included": true, "bare_ionisation_energy_eV": 5.85, "bare_electron_affinity_eV": 0.76}, "fit": "2 cells of SrGd₂O₄(001) on 3 of Ba₂HfS₄(001), with [010] along [1-10], in 72.7 Å² and 175 atoms; the film is strained by +3.9% and +0.9% in the plane and −0.8% along its normal", "values": {"valence_offset_eV": -1.02, "conduction_offset_eV": 2.44, "work_of_separation_J_per_m2": 0.78, "shortest_distance_across_A": 2.63, "interface_dipole_eV": -0.07, "alignment": "straddling (type I), with the lower conduction edge in Ba₂HfS₄ and the higher valence edge in Ba₂HfS₄"}, "standard_errors": {}, "definitions": {"valence_offset_eV": "The film's valence edge less the substrate's.", "conduction_offset_eV": "The film's conduction edge less the substrate's.", "work_of_separation_J_per_m2": "The energy to part the interface into two relaxed slabs, with the film still strained.", "shortest_distance_across_A": "The shortest distance between an atom of the substrate and one of the film.", "interface_dipole_eV": "How far joining raises the film's levels against the substrate's, from where a common vacuum level puts them."}, "search": ["the learned potential PET-MAD, with D3's dispersion, relaxed 32 placings, and has a work of separation of 0.85 J/m² for this one", "Ba₂HfS₄ ends, before relaxing and in one cell of its face, in S, Ba at 0.3 Å, HfS₂ at 2.6 Å", "SrGd₂O₄ ends, before relaxing and in one cell of its face, in O, O at 0.4 Å, Sr at 0.8 Å, Gd₂ at 1.3 Å", "the potential has no spin, and was given Y in place of Gd"], "other_endings": [], "bonding": "shortest distance across 2.63 Å (O–Ba, the film's atom first); contacts within 1.17 times their covalent radii and 0.7 Å of both atoms' shortest: O–Ba 5.5 per nm² at 2.63–3.10 Å, Sr–S 5.5 per nm² at 3.26–3.48 Å", "structure": {"cell_A": [[4.922, 4.922, 0.0], [-9.844, 4.922, 0.0], [0.0, 0.0, 60.48]], "symbols": "S Ba Hf S S Ba S S Ba Hf S S Ba S S Ba Hf S S Ba S S Ba Hf S S Ba S S Ba Hf S S Ba S S Ba Hf S S Ba S S Ba Hf S S Ba S S Ba Hf S S Ba S S Ba Hf S S Ba S O O Sr Gd Gd O O O O Gd Gd Sr O O O O Sr Gd Gd O O O O Gd Gd Sr O O O O Sr Gd Gd O O O O Gd Gd Sr O O O O Sr Gd Gd O O O O Gd Gd Sr O O O O Sr Gd Gd O O O O Gd Gd Sr O O O O Sr Gd Gd O O O O Gd Gd Sr O O O O Sr Gd Gd O O O O Gd Gd Sr O O O O Sr Gd Gd O O O O Gd Gd Sr O O", "substrate_atoms": 63, "positions_from_the_learned_potential_A": [[-4.93, 4.92, 7.78], [-2.46, 7.38, 8.2], [-4.92, 4.92, 10.3], [-7.38, 4.92, 10.34], [-4.92, 2.46, 10.34], [-2.46, 7.38, 12.57], [-4.92, 4.92, 12.89], [-2.46, 7.38, 15.65], [-4.92, 4.92, 15.97], [-2.46, 7.38, 18.2], [-0.0, 7.38, 18.2], [-7.38, 4.92, 18.2], [-4.92, 4.92, 20.44], [-2.46, 7.38, 20.76], [-4.92, 4.92, 23.52], [-2.46, 7.38, 23.84], [-4.9, 4.89, 26.11], [-2.45, 4.95, 25.96], [-4.97, 7.39, 26.19], [-2.69, 7.61, 28.32], [-4.53, 4.52, 28.56], [-4.93, 9.84, 7.78], [-7.38, 7.38, 8.2], [-4.92, 9.84, 10.3], [2.46, 4.92, 10.34], [-4.92, 7.38, 10.34], [2.46, 2.46, 12.57], [4.92, 4.92, 12.89], [2.46, 2.46, 15.65], [4.92, 4.92, 15.97], [2.46, 2.46, 18.2], [-4.92, 7.38, 18.2], [2.46, 4.92, 18.2], [0.0, 0.0, 20.44], [2.46, 2.46, 20.76], [4.92, 4.92, 23.52], [2.46, 2.46, 23.84], [-0.02, 0.02, 26.06], [-7.39, 4.97, 26.19], [0.02, 2.48, 26.01], [2.35, 2.57, 28.24], [-0.21, 0.21, 28.66], [-0.0, 4.92, 7.78], [-2.46, 2.46, 8.2], [0.0, 4.92, 10.3], [-2.46, 4.92, 10.34], [0.0, 2.46, 10.34], [-2.46, 2.46, 12.57], [-0.0, 4.92, 12.89], [-2.46, 2.46, 15.65], [-0.0, 4.92, 15.97], [-2.46, 2.46, 18.2], [-0.0, 2.46, 18.2], [-2.46, 4.92, 18.2], [0.0, 4.92, 20.44], [-2.46, 2.46, 20.76], [-0.0, 4.92, 23.52], [-2.46, 2.46, 23.84], [-0.04, 4.96, 26.03], [2.44, 4.9, 26.01], [-0.02, 7.37, 25.95], [-2.41, 2.4, 28.02], [-0.04, 4.98, 28.71], [-0.52, 2.96, 52.7], [-4.02, 4.0, 51.93], [1.08, 1.36, 51.97], [-2.4, 2.38, 51.78], [-3.7, 6.14, 51.63], [-3.67, 8.56, 51.52], [-0.89, 0.86, 50.55], [-1.52, 3.95, 50.08], [-3.85, 6.29, 49.51], [-3.71, 8.6, 49.09], [-0.11, 2.55, 49.08], [-3.68, 3.66, 48.78], [-8.35, 5.86, 48.35], [-1.78, 1.75, 47.89], [-5.47, 5.45, 47.1], [-2.25, 4.68, 46.65], [-0.05, 0.04, 46.3], [-3.82, 6.24, 45.85], [-2.49, 2.41, 45.88], [-0.16, 2.61, 45.46], [-7.76, 5.23, 44.81], [-4.71, 4.72, 44.24], [-2.47, 2.42, 43.59], [-0.14, 2.62, 43.17], [-3.74, 8.62, 43.2], [-2.57, 4.99, 42.75], [-0.38, 0.35, 42.41], [-7.01, 4.51, 41.95], [-0.85, 3.27, 41.16], [-4.07, 4.04, 40.7], [1.12, 1.3, 40.36], [-2.51, 2.47, 39.91], [-3.84, 6.31, 39.94], [-3.7, 8.57, 39.52], [-1.02, 1.03, 38.87], [-1.61, 4.0, 38.3], [-3.85, 6.3, 37.65], [-3.72, 8.56, 37.23], [-0.12, 2.55, 37.26], [-3.74, 3.73, 36.81], [-8.4, 5.91, 36.46], [-1.78, 1.75, 36.01], [-5.35, 5.32, 35.35], [-2.22, 4.61, 34.77], [-0.09, 0.07, 34.32], [-3.78, 6.21, 34.09], [-2.47, 2.45, 34.05], [-0.2, 2.64, 33.59], [-7.59, 5.25, 33.11], [-4.6, 4.57, 32.5], [-2.44, 2.42, 31.32], [-0.06, 2.49, 31.43], [-3.76, 8.65, 31.56], [-2.62, 5.08, 31.05], [-0.4, 0.37, 31.78], [-6.92, 4.23, 30.41], [1.94, 5.42, 52.7], [-1.56, 6.46, 51.93], [3.54, 3.82, 51.97], [0.06, 4.84, 51.78], [-6.16, 3.67, 51.63], [-6.13, 6.1, 51.52], [1.57, 3.33, 50.55], [0.94, 6.42, 50.08], [-6.31, 3.83, 49.51], [-6.17, 6.14, 49.09], [2.35, 5.01, 49.08], [-1.22, 6.12, 48.78], [-5.89, 8.32, 48.35], [0.68, 4.21, 47.89], [-3.01, 7.91, 47.1], [0.21, 7.14, 46.65], [2.41, 2.5, 46.3], [-6.28, 3.78, 45.85], [-0.02, 4.87, 45.88], [2.3, 5.07, 45.46], [-5.3, 7.69, 44.81], [-2.25, 7.18, 44.24], [-0.01, 4.88, 43.59], [2.32, 5.08, 43.17], [-6.2, 6.16, 43.2], [-5.04, 2.53, 42.75], [2.08, 2.81, 42.41], [-4.55, 6.97, 41.95], [1.61, 5.74, 41.16], [-1.61, 6.5, 40.7], [3.58, 3.76, 40.36], [-0.05, 4.93, 39.91], [-6.3, 3.85, 39.94], [-6.17, 6.11, 39.52], [1.44, 3.49, 38.87], [0.85, 6.46, 38.3], [-6.31, 3.84, 37.65], [-6.18, 6.1, 37.23], [2.34, 5.01, 37.26], [-1.28, 6.19, 36.81], [-5.94, 8.37, 36.46], [0.68, 4.21, 36.01], [-2.9, 7.8, 35.34], [0.29, 7.12, 34.77], [2.42, 2.49, 34.41], [-6.24, 3.75, 34.09], [-0.04, 4.94, 34.02], [2.26, 5.1, 33.59], [-5.27, 7.57, 33.11], [-2.16, 7.06, 32.59], [0.02, 4.88, 31.79], [2.39, 4.96, 31.43], [-6.07, 6.04, 31.43], [-5.09, 2.6, 31.05], [2.14, 2.76, 30.91], [-4.25, 6.9, 30.41]], "relaxed_positions_A": [[-4.93, 4.92, 7.78], [-2.46, 7.38, 8.2], [-4.92, 4.92, 10.3], [-7.38, 4.92, 10.34], [-4.92, 2.46, 10.34], [-2.46, 7.38, 12.57], [-4.92, 4.92, 12.89], [-2.46, 7.38, 15.65], [-4.92, 4.92, 15.97], [-2.46, 7.38, 18.2], [0.0, 7.38, 18.2], [-7.38, 4.92, 18.2], [-4.92, 4.92, 20.44], [-2.46, 7.38, 20.76], [-4.92, 4.92, 23.52], [-2.46, 7.38, 23.84], [-4.9, 4.89, 26.13], [-2.45, 4.95, 25.96], [-4.97, 7.39, 26.17], [-2.69, 7.61, 28.36], [-4.55, 4.54, 28.56], [-4.93, 9.84, 7.78], [-7.38, 7.38, 8.2], [-4.92, 9.84, 10.3], [2.46, 4.92, 10.34], [-4.92, 7.38, 10.34], [2.46, 2.46, 12.57], [4.92, 4.92, 12.89], [2.46, 2.46, 15.65], [4.92, 4.92, 15.97], [2.46, 2.46, 18.2], [-4.92, 7.38, 18.2], [2.46, 4.92, 18.2], [0.0, 0.0, 20.44], [2.46, 2.46, 20.76], [4.92, 4.92, 23.52], [2.46, 2.46, 23.84], [-0.02, 0.02, 26.08], [-7.39, 4.96, 26.17], [0.0, 2.49, 26.05], [2.39, 2.53, 28.29], [-0.19, 0.19, 28.68], [-0.0, 4.92, 7.78], [-2.46, 2.46, 8.2], [0.0, 4.92, 10.3], [-2.46, 4.92, 10.34], [0.0, 2.46, 10.34], [-2.46, 2.46, 12.57], [0.0, 4.92, 12.89], [-2.46, 2.46, 15.65], [0.0, 4.92, 15.97], [-2.46, 2.46, 18.2], [0.0, 2.46, 18.2], [-2.46, 4.92, 18.2], [0.0, 4.92, 20.44], [-2.46, 2.46, 20.76], [0.0, 4.92, 23.52], [-2.46, 2.46, 23.84], [-0.04, 4.96, 26.05], [2.43, 4.91, 26.05], [-0.03, 7.37, 25.96], [-2.42, 2.41, 28.11], [-0.08, 5.0, 28.73], [-0.53, 2.98, 52.84], [-4.04, 4.02, 52.07], [1.06, 1.38, 52.11], [-2.42, 2.4, 51.92], [-3.71, 6.16, 51.77], [-3.69, 8.59, 51.66], [-0.91, 0.89, 50.69], [-1.53, 3.98, 50.22], [-3.87, 6.31, 49.65], [-3.72, 8.62, 49.23], [-0.13, 2.57, 49.22], [-3.69, 3.69, 48.92], [-8.37, 5.89, 48.49], [-1.8, 1.78, 48.04], [-5.49, 5.47, 47.24], [-2.27, 4.7, 46.79], [-0.07, 0.06, 46.44], [-3.83, 6.27, 45.99], [-2.5, 2.43, 46.02], [-0.17, 2.63, 45.6], [-7.78, 5.25, 44.95], [-4.73, 4.75, 44.38], [-2.49, 2.44, 43.73], [-0.16, 2.64, 43.31], [-3.75, 8.65, 43.35], [-2.59, 5.01, 42.89], [-0.4, 0.38, 42.55], [-7.02, 4.53, 42.09], [-0.87, 3.3, 41.3], [-4.09, 4.07, 40.84], [1.1, 1.32, 40.5], [-2.52, 2.5, 40.05], [-3.85, 6.33, 40.08], [-3.72, 8.59, 39.66], [-1.03, 1.06, 39.01], [-1.63, 4.02, 38.45], [-3.87, 6.33, 37.79], [-3.73, 8.58, 37.37], [-0.14, 2.58, 37.4], [-3.76, 3.76, 36.95], [-8.42, 5.93, 36.61], [-1.8, 1.78, 36.15], [-5.35, 5.34, 35.47], [-2.23, 4.63, 34.93], [-0.09, 0.08, 34.43], [-3.77, 6.22, 34.19], [-2.48, 2.46, 34.19], [-0.19, 2.64, 33.68], [-7.59, 5.28, 33.19], [-4.56, 4.55, 32.57], [-2.43, 2.42, 31.21], [-0.07, 2.52, 31.48], [-3.75, 8.66, 31.64], [-2.61, 5.08, 31.12], [-0.4, 0.39, 31.88], [-6.89, 4.21, 30.45], [1.93, 5.44, 52.84], [-1.58, 6.48, 52.07], [3.52, 3.85, 52.11], [0.04, 4.87, 51.92], [-6.18, 3.7, 51.77], [-6.15, 6.13, 51.66], [1.56, 3.35, 50.69], [0.93, 6.44, 50.22], [-6.33, 3.85, 49.65], [-6.18, 6.16, 49.23], [2.33, 5.03, 49.22], [-1.23, 6.15, 48.92], [-5.91, 8.35, 48.49], [0.66, 4.24, 48.04], [-3.03, 7.93, 47.24], [0.2, 7.16, 46.79], [2.39, 2.52, 46.44], [-6.29, 3.81, 45.99], [-0.04, 4.89, 46.02], [2.29, 5.1, 45.6], [-5.32, 7.71, 44.95], [-2.27, 7.21, 44.38], [-0.03, 4.9, 43.73], [2.3, 5.1, 43.31], [-6.21, 6.19, 43.35], [-5.05, 2.55, 42.89], [2.06, 2.84, 42.55], [-4.56, 6.99, 42.09], [1.59, 5.76, 41.3], [-1.63, 6.53, 40.84], [3.56, 3.78, 40.5], [-0.06, 4.96, 40.05], [-6.31, 3.87, 40.08], [-6.18, 6.13, 39.66], [1.43, 3.52, 39.01], [0.83, 6.48, 38.45], [-6.33, 3.86, 37.79], [-6.19, 6.12, 37.37], [2.32, 5.04, 37.4], [-1.3, 6.22, 36.95], [-5.96, 8.39, 36.61], [0.66, 4.24, 36.15], [-2.91, 7.82, 35.44], [0.28, 7.13, 34.93], [2.41, 2.5, 34.55], [-6.23, 3.76, 34.19], [-0.06, 4.96, 34.13], [2.26, 5.1, 33.68], [-5.29, 7.58, 33.19], [-2.15, 7.05, 32.66], [0.01, 4.9, 31.87], [2.39, 4.97, 31.48], [-6.08, 6.06, 31.5], [-5.09, 2.59, 31.12], [2.15, 2.76, 30.9], [-4.23, 6.88, 30.45]], "largest_force_eV_per_A": 0.012}, "notes_on_the_results": {"warnings": ["In the slab of SrGd₂O₄, the elements' potentials have shifted from the bulk's by amounts that differ by 0.35 eV, and their mean places its edges.", "The joined cell has rearranged, moving an atom of O in SrGd₂O₄ by 1.2 Å, and another search could end elsewhere."]}, "run_times": ["structure search with the learned potential PET-MAD and D3 (175 atoms): 224 s on 16 vCPUs (AMD EPYC).", "r²SCAN+rVV10 potentials and edges of a bulk crystal in our DFT code (7 atoms): 10 s on 16 vCPUs (AMD EPYC).", "HSE06 band edges of a bulk crystal in our DFT code (7 atoms): 9 s on 16 vCPUs (AMD EPYC).", "r²SCAN+rVV10 potentials and edges of a bulk crystal in our DFT code (28 atoms): 7 s on 16 vCPUs (AMD EPYC).", "HSE06 band edges of a bulk crystal in our DFT code (28 atoms): 85 s on 60 vCPUs (AMD EPYC).", "r²SCAN+rVV10 relaxation of a slab in our DFT code, 3 runs (112 to 175 atoms): 604 to 4,573 s each on 16 vCPUs (Intel Xeon).", "r²SCAN+rVV10 single point of a slab in our DFT code, 2 runs (112 to 175 atoms): 247 to 1,274 s each on 16 vCPUs (Intel Xeon).", "r²SCAN+rVV10 relaxation of a slab in our DFT code (63 atoms): 138 s on 16 vCPUs (Intel Xeon).", "r²SCAN+rVV10 single point of a slab in our DFT code (63 atoms): 70 s on 16 vCPUs (Intel Xeon)."]}